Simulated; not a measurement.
{"reaction": "Ir(acac)(CO)2 + AlCl3 → IrCl(CO)2 + Al(acac)Cl2", "what": "Exchange of ligands in the gas: acac on Ir changes places with Cl on the Al of AlCl3.", "abbreviations": {"acac": "acetylacetonate, C5H7O2"}, "about": "One reaction of two uncharged molecules in the gas. The first is a precursor for atomic layer or chemical vapour deposition, a fragment of one or the product of its earlier exchanges, and the other a co-reactant, etchant, by-product or radical that it may meet. Such reactions run where doses overlap, and are only analogues of those on a surface. The reaction was listed by rule, so the same pair may react faster in another way, and its molecules may never have been made. Each is taken as a monomer, though some, such as BH3 and many of Al's, dimerise. Formulas show which atoms are joined, and no multiple bonds.", "method": {"program": "PySCF 2.15.1, in Gaussian basis sets with density fitting. Elements beyond Kr have scalar-relativistic core potentials, and lighter ones no relativity.", "search": "The learned potential OrbMol-v2 searched each molecule's shapes, conformers and spins. It sought the path from random guesses with the bonds half made, and by drawing the free molecules together, and followed each saddle down on both sides. Isomers of one complex are taken to interconvert freely.", "structures": "The lowest few forms of each molecule and the lowest path's saddles were relaxed in ωB97X-D3(BJ), in def2-TZVP with def2-SVP on C and H. So were that path's intermediates, and the reactants' complex and the deepest one where the potential binds them by over 34 kJ/mol, in one whole spin. That functional also gave the harmonic vibrations (by finite differences), the dipoles, the Mayer bond orders and the Hirshfeld charges, whose free atoms are spherical, spin-restricted Hartree–Fock ones.", "energies": "Single points on those structures in def2-TZVPD, with no counterpoise correction. ωB97M-V is the main method, and each molecule has the spin that is lowest in it. Open shells are unrestricted, and so is a singlet saddle, pair's complex or molecule with a partly filled d shell, where ωB97X-D3(BJ) finds that lower. Those states were tested for stability only in that functional, from which the others start. The d⁰ molecules of Cr, Ru and Os were tested too, unless a doubt says otherwise, but are taken as open shells only where all four functionals prefer that by 8 kJ/mol or more, since exact exchange favours it. Other singlet molecules are restricted and untested. r²SCAN has no exact exchange, and usually puts barriers too low. Spin–orbit coupling is left out, but for the levels of free O, OH and halogen atoms, which are from separate first-order PBE0 runs in our DFT code.", "thermal_terms": "Ideal gases at 1 bar, of rigid rotors with unscaled harmonic vibrations, each in one conformer. The entropy of modes under about 100 cm⁻¹ is damped by Grimme's formula. All the methods share these terms.", "rates": "Transition-state theory from the free reactants over each saddle, with Eckart's tunnelling. That is in series with their meeting, as hard spheres 5 Å across, and with the products' parting, by detailed balance with such a meeting (or for a single product, with its falling apart at kT/h). They're forward rates, in the limit of high pressure, with any complex in a steady state. An error of 10 kJ/mol changes one eightfold at 300 °C. The shared entropies' error can be tenfold too, and isn't in the spread."}, "known_errors": ["Against measurements on small molecules, ωB97M-V missed three of our five marks. Its reaction enthalpies are off by 7 kJ/mol on average (8%) in 27 cases with no transition metal, which passed, and by 20 (24%) in 14 with one, which missed. Its 16 rates of abstraction are off threefold on average, which passed. Its 12 other rates are off twentyfold, and their changes between like cases by 106%, which missed. The worst are its only two of transition metals: Ti(NMe2)4 with NH3 is ten million times too slow, for no known reason, and Fe(CO)4 with H2, which changes spin, 20,000 times too fast. Its 20 activation energies are off by 7 kJ/mol (42%), which missed. In that order CCSD(T), which lacks that Ti case, is off by 6%, 16%, elevenfold, eightfold and 21%. Four more cases have no calculated rate. Nearly all the rates are of silanes and germanes, and none is of Mo, W, Ru, Rh or Ir, nor of an exchange between centres, a silylation, an addition to an oxo or a transfer of O.", "In 47 random cases with a rate, most of them small, a separate search from other random starts gave one over ten times higher in 1 (2%), by 300,000 times, and over ten times lower in 2.", "DFT refines only the potential's lowest saddle for a stage, unless that fails. "], "molecules": {"Ir(acac)(CO)2": {"spin": "singlet", "reacting_bonds": ["Ir–O 2.04 Å, order 0.47; summed over that group's 2 donor atoms, 0.94"], "charges_e": ["Ir +0.09"], "dipole_D": 4.24, "symmetry_number": 2}, "AlCl3": {"spin": "singlet", "reacting_bonds": ["Al–Cl 2.07 Å, order 1.27"], "charges_e": ["Al +0.54"], "dipole_D": 0.0, "symmetry_number": 6}, "IrCl(CO)2": {"spin": "singlet", "reacting_bonds": ["Ir–Cl 2.23 Å, order 0.98"], "charges_e": ["Ir +0.11"], "dipole_D": 1.59, "symmetry_number": 2}, "Al(acac)Cl2": {"spin": "singlet", "reacting_bonds": ["Al–O 1.80 Å, order 0.78; summed over that group's 2 donor atoms, 1.56"], "charges_e": ["Al +0.47"], "dipole_D": 7.4, "symmetry_number": 2}}, "reaction_enthalpy_at_298_K_kJ_mol": {"ωB97M-V": -49.3, "PW6B95-D3(BJ)": -55.3, "PBE0-D3(BJ)": -53.8, "r²SCAN-D4": -54.1, "range": "6.0 kJ/mol, 11% of their mean size", "signs": "agree"}, "of_which_zero_point_kJ_mol": -0.8, "reaction_entropy_at_298_K_J_mol_K": 19.3, "ωB97M-V_reaction_free_energy_at_1_bar_kJ_mol": {"100 °C": -56.3, "200 °C": -58.0, "300 °C": -59.6, "400 °C": -61.2}, "paths": [{"whole_spin": "singlet", "tries": 64, "path": "The lowest found. A lower one may exist.", "stages": [{"saddle_between": "the reactants' complex and an intermediate with both the old and the new bonds, by descents on the potential, whose saddle is like this one", "imaginary_mode_cm-1": "74i", "enthalpy_over_the_free_reactants_at_298_K_kJ_mol": {"ωB97M-V": -90.7, "PW6B95-D3(BJ)": -84.3, "PBE0-D3(BJ)": -82.3, "r²SCAN-D4": -80.0, "range": "10.7 kJ/mol, 13% of their mean size", "signs": "agree"}, "of_which_zero_point_kJ_mol": 2.0, "entropy_at_298_K_J_mol_K": -180.3, "parting": ["Ir–O 2.08 Å, order 0.37; summed over that group's 2 donor atoms, 0.45", "Al–Cl 2.17 Å, order 0.91"], "forming": ["Ir–Cl 2.65 Å, order 0.29", "Al–O 1.80 Å, order 0.71"], "charge_on_the_first_reactants_atoms_e": 0.23, "structure_Å": "Ir 0.00 0.00 0.00; C -0.41 -4.22 1.12; H -0.42 -4.48 0.05; H 0.38 -4.77 1.64; H -1.37 -4.52 1.57; C -0.23 -2.74 1.30; O -0.39 -2.03 0.27; C 0.08 -2.26 2.62; H 0.39 -3.01 3.35; C -0.13 -0.98 3.07; C 0.10 -0.58 4.49; H 0.78 0.28 4.52; H -0.86 -0.27 4.93; H 0.52 -1.40 5.09; O -0.57 -0.02 2.28; C 1.33 -0.38 -1.19; O 2.15 -0.63 -1.95; C 0.34 1.80 -0.25; O 0.56 2.91 -0.41; Al -2.09 0.94 2.31; Cl -2.58 0.51 0.24; Cl -3.43 0.07 3.68; Cl -1.60 2.96 2.58"}, {"imaginary_mode_cm-1": "28i", "enthalpy_over_the_free_reactants_at_298_K_kJ_mol": {"ωB97M-V": -131.2, "PW6B95-D3(BJ)": -129.8, "PBE0-D3(BJ)": -125.3, "r²SCAN-D4": -125.1, "range": "6.1 kJ/mol, 5% of their mean size", "signs": "agree"}, "of_which_zero_point_kJ_mol": 3.2, "entropy_at_298_K_J_mol_K": -184.5, "parting": ["Ir–O 2.17 Å, order 0.18", "Al–Cl 3.43 Å, order 0.08"], "forming": ["Ir–Cl 2.31 Å, order 0.75", "Al–O 1.83 Å, order 0.74; summed over that group's 2 donor atoms, 1.40"], "charge_on_the_first_reactants_atoms_e": 0.26, "structure_Å": "Ir 0.00 0.00 0.00; C -2.60 -5.76 1.20; H -3.26 -5.90 0.33; H -1.92 -6.63 1.24; H -3.19 -5.72 2.13; C -1.77 -4.53 0.99; O -1.19 -4.43 -0.13; C -1.65 -3.55 2.02; H -2.11 -3.75 2.98; C -1.06 -2.32 1.82; C -1.03 -1.26 2.87; H 0.02 -0.99 3.05; H -1.53 -0.35 2.50; H -1.50 -1.60 3.80; O -0.51 -2.00 0.66; C 0.53 1.66 -0.56; O 0.88 2.69 -0.90; C -1.75 0.35 -0.50; O -2.84 0.54 -0.82; Al 0.22 -3.30 -0.42; Cl 2.13 -0.64 0.62; Cl 0.25 -2.65 -2.39; Cl 1.82 -4.31 0.48"}], "lowest_complexes_found": [{"what": "the products' complex", "enthalpy_over_the_free_reactants_at_298_K_kJ_mol": {"ωB97M-V": -171.4, "PW6B95-D3(BJ)": -172.4, "PBE0-D3(BJ)": -168.1, "r²SCAN-D4": -160.7, "range": "11.7 kJ/mol, 7% of their mean size", "signs": "agree"}, "entropy_at_298_K_J_mol_K": -162.8, "parting": ["Ir–O 4.72 Å, order 0.00", "Al–Cl 2.35 Å, order 0.62"], "forming": ["Ir–Cl 2.37 Å, order 0.52", "Al–O 1.82 Å, order 0.78; summed over that group's 2 donor atoms, 1.52"], "other_bonds_between_the_two": ["Ir–Cl 2.38 Å, order 0.49"], "charge_on_the_first_reactants_atoms_e": 0.06}, {"what": "an intermediate with both the old and the new bonds", "enthalpy_over_the_free_reactants_at_298_K_kJ_mol": {"ωB97M-V": -135.2, "PW6B95-D3(BJ)": -135.4, "PBE0-D3(BJ)": -127.9, "r²SCAN-D4": -124.1, "range": "11.3 kJ/mol, 9% of their mean size", "signs": "agree"}, "entropy_at_298_K_J_mol_K": -175.4, "parting": ["Ir–O 2.12 Å, order 0.25", "Al–Cl 2.48 Å, order 0.50"], "forming": ["Ir–Cl 2.34 Å, order 0.59", "Al–O 1.89 Å, order 0.58; summed over that group's 2 donor atoms, 1.22"], "charge_on_the_first_reactants_atoms_e": 0.27}, {"what": "the reactants' complex", "enthalpy_over_the_free_reactants_at_298_K_kJ_mol": {"ωB97M-V": -112.7, "PW6B95-D3(BJ)": -107.1, "PBE0-D3(BJ)": -102.3, "r²SCAN-D4": -98.7, "range": "14.0 kJ/mol, 13% of their mean size", "signs": "agree"}, "entropy_at_298_K_J_mol_K": -167.9, "parting": ["Ir–O 2.08 Å, order 0.40; summed over that group's 2 donor atoms, 0.65", "Al–Cl 2.11 Å, order 1.12"], "forming": ["Ir–Cl 3.35 Å, order 0.07", "Al–O 1.87 Å, order 0.59"], "charge_on_the_first_reactants_atoms_e": 0.35}]}], "rates": {"°C": [100, 200, 300, 400], "log10_rate_constant_cm3_per_molecule_and_s": {"ωB97M-V": [-9.6, -9.6, -9.6, -9.6], "PW6B95-D3(BJ)": [-9.6, -9.6, -9.6, -9.7], "PBE0-D3(BJ)": [-9.6, -9.6, -9.6, -9.7], "r²SCAN-D4": [-9.6, -9.6, -9.6, -9.8], "range": [0.0, 0.0, 0.0, 0.2]}, "ωB97M-V_log10_chance_per_collision": [0.0, 0.0, 0.0, -0.1], "ωB97M-V_limited_at_300_°C_by": "the reactants' meeting, so this is only a ceiling, and the need to line up can make the real rate far lower", "ωB97M-V_tunnelling_factor_at_the_highest_saddle": [1.0, 1.0, 1.0, 1.0]}, "doubts": ["Some of these results are doubtful; see the notes after them."], "notes_on_the_results": {"doubts": ["Its highest saddle lies below the free reactants in electronic energy, where transition-state theory overstates the rate. No barrier was sought on the way into the complex before it."]}, "run_times": ["search over shapes, conformers and spins, with the learned potential OrbMol-v2, 4 runs (4 to 19 atoms): 13 to 107 s each on 4 vCPUs (AMD EPYC, Intel Xeon).", "ωB97X-D3(BJ) relaxations and vibrations, and single points in four functionals, in PySCF, 2 runs (6 to 19 atoms): 1,615 to 1,696 s each on 16 vCPUs (AMD EPYC).", "ωB97X-D3(BJ) relaxations and vibrations, and single points in four functionals, in PySCF (4 atoms): 68 s on 4 vCPUs (AMD EPYC).", "ωB97X-D3(BJ) relaxations and vibrations, and single points in four functionals, in PySCF (17 atoms): 1,246 s on 8 vCPUs (AMD EPYC).", "search for a reaction's path, with the learned potential OrbMol-v2 (23 atoms): 909 s on 16 vCPUs (AMD EPYC).", "ωB97X-D3(BJ) saddle search and vibrations, and single points in four functionals, in PySCF, 2 runs (23 atoms): 2,497 to 2,912 s each on 32 vCPUs (AMD EPYC).", "ωB97X-D3(BJ) relaxation of a complex, its vibrations, and single points in four functionals, in PySCF, 3 runs (23 atoms): 3,258 to 4,418 s each on 32 vCPUs (AMD EPYC, Intel Xeon)."]}